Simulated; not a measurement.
{"formula": "La3Ni2As2N3", "space_group": "I4/mmm", "property": "Bader charges", "method": {"name": "r²SCAN, with Bader's analysis of the density", "program": "our DFT code", "known_error": "In our tests on over 100 crystals, our DFT code's and VASP's mean charges of an element differed by 0.01 e in the median, and by about 0.3 e at most, in perchlorates, where our DFT code's match a calculation with all the electrons."}, "notes": ["Sites are numbered by element in the order of the structure's list, and are given only where an element's atoms differ by 0.05 e or more.", "A Bader charge is not an oxidation state: in a salt it's usually smaller, and in an alloy it also counts how the atoms share the space.", "Our own script averages the atoms' charges, and gives any maximum of the density on a bond between two like atoms of a non-metal or metalloid to those atoms.", "Electrons between the atoms, as in an electride, count as an atom's unless the density has a maximum there."], "structure": {"cell": {"a": 3.858, "c": 22.185}, "sites": [["La", "2a", 0, 0, 0], ["La", "4e", 0, 0, 0.3822], ["Ni", "4d", 0, 0.5, 0.25], ["As", "4e", 0, 0, 0.1936], ["N", "2b", 0, 0, 0.5], ["N", "4e", 0, 0, 0.1086]], "relaxed_in": "r²SCAN", "starting_structure": "a guess, made by putting other elements into another crystal's structure, and relaxing or resizing it with learned potentials"}, "values": {"mean_charges_e": {"La": 1.76, "Ni": -0.02, "As": -0.05, "N": -1.71}, "charges_of_unlike_sites_e": {"La1": 1.81, "La2": 1.74, "N1": -1.82, "N2": -1.66}, "mean_basin_volumes_Å3": {"La": 20.2, "Ni": 12.4, "As": 16.3, "N": 15.7}}, "ground_state": {"method": "r²SCAN", "program": "our DFT code", "energy_above_hull_meV_per_atom": 0, "magnetic_order": "none"}, "run_times": {"this_property": ["Our DFT code, r²SCAN single point with Bader charges (10 atoms, 675 k-points): 29 s on 4 vCPUs (AMD EPYC)."]}}